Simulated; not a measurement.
{"material": "P6₃/mmc Ti₂GaN(0001) on Pm-3m CsCl(110)", "family": "metals on semiconductors and insulators", "design": {"substrate": "CsCl", "film": "Ti2GaN", "fit": 1}, "method": "One abrupt interface between two stoichiometric slabs in vacuum, at 0 K, with the film strained to the substrate. Indices are on the axes of each space group's standard setting. Each crystal was relaxed beforehand in r²SCAN+rVV10 in VASP. The learned potential PET-MAD ranked its faces and endings, and with D3 chose the arrangement, and but for magnetic metals and some other magnets set the film's thinning and inner displacements and each slab's far face, which DFT holds as they are. r²SCAN+rVV10 in our DFT code (PAW, 480 eV, dipole correction) relaxed up to 6 Å on each side of the interface, and the same atoms of each slab alone, for up to three pairs of endings. The values are those of the pair with the highest work of separation less the cost of its two cuts, which is the potential's less what the bare slabs gain in DFT. Band edges are those of the unstrained bulk crystals in HSE06, plus any spin–orbit shift from r²SCAN in VASP, lined up by the atoms' potentials in each slab's middle, and followed to the interface along any field there.", "check_against_measurements": {"summary": "The barriers were compared with published measurements on 249 pairs, whatever face was measured and with a pair's two barriers related by its measured gap, and were 0.45 eV off for electrons and 0.53 for holes (root mean square), with the largest misses on wide gaps. Their differences between two substrates under one metal beat predicting none, though for electrons only narrowly without the gaps of over 5 eV, but those between two metals on one substrate didn't: they were 0.44 eV off against 0.38, though 70% of those measured at 0.2 eV or more had the right sign. The works were compared with those of 62 pairs, mostly from liquid drops on ceramics or glass and then raised by 28% (the median by which the solid metals' calculated surface energies exceed their liquids' measured surface tensions), and were 0.76 J/m² too high on average, most of all on nitrides, SiC and diamond, and their differences were worse than predicting none (1.04 against 0.54 J/m²). The dipole is unchecked. Where two metals' barriers were calculated to differ by 0.65 eV or more, the measured difference was typically a third of that, so a ranking of metals is the calculation's, and may not hold in real contacts. The 25 electron barriers that were calculated at 0.6 eV or less, with 1.5 eV or more for holes, were 0.5 eV too low on average. About a fifth of the library was added after this comparison: most of its magnets, ordered alloys and semimetals, every crystal of over 24 atoms, and those with Pr, Nd or a noble gas. Eleven electron barriers with those metals, seven of them Cr's, were then 0.77 eV off, or 0.43 without Cr on BN, which was 2.2 eV too low. Three more were stopped unfinished.", "properties": {"electron barrier": {"bar": "missed, with an error in a change of substrate of 0.63 eV, against a bar of 0.40 and 1.31 for predicting no change", "least_change_taken_as_resolved": "0.65 eV"}, "hole barrier": {"bar": "missed, with an error in a change of substrate of 0.80 eV, against a bar of 0.40 and 1.71 for predicting no change", "least_change_taken_as_resolved": "0.8 eV"}}, "failed": {"a barrier's change between two metals on one substrate": "an error of 0.44 eV, against a bar of 0.40 and 0.38 for predicting no change", "work of separation": "an error in a change of 1.04 J/m², against a bar of 0.45 and 0.54 for predicting no change"}}, "known_limit": "Against measurements of liquid metals on crystals with a gap, this method's works of separation did worse than predicting no change. They are those of ideal, clean faces, and can be many times the measured ones, above all on diamond, SiC and nitrides.", "warnings": ["Nothing tests how far the two crystals would react in time, or whether this interface could be grown. Other faces, endings or oxygen contents can give very different values."], "caution": "Some of these results are doubtful; see the notes after them.", "substrate": {"formula": "CsCl", "space_group": "Pm-3m", "lattice_lengths_A": [4.092, 4.092, 4.092], "face": "(110)", "cells_in_the_ending": 1, "outer_planes_before_relaxing": "CsCl, CsCl at 2.9 Å", "on_the_relaxed_bare_face": "each element's outermost atom lies at a depth of 0.0 Å for Cs and 0.0 Å for Cl", "hse06_gap_eV": 6.59, "r2scan_rvv10_gap_without_spin_orbit_coupling_eV": 5.82, "spin_orbit_coupling_included": true, "bare_ionisation_energy_eV": 6.47, "bare_electron_affinity_eV": -0.12}, "film": {"formula": "Ti2GaN", "space_group": "P6_3/mmc", "lattice_lengths_A": [2.993, 2.993, 13.243], "face": "(0001)", "cells_in_the_ending": 1, "outer_planes_before_relaxing": "Ti, N at 1.2 Å, Ti at 2.3 Å", "on_the_relaxed_bare_face": "each element's outermost atom lies at a depth of 0.0 Å for Ti, 1.2 Å for N and 4.5 Å for Ga", "note": "The lattice lengths are the unstrained crystal's, and the bare levels the strained film's.", "bare_work_function_eV": 4.87}, "fit": "16 cells of Ti₂GaN(0001) on 5 of CsCl(110), with [11-20] along [1-10], in 118.4 Å² and 198 atoms; the film is strained by −1.3% and −3.3% in the plane and +1.3% along its normal", "values": {"electron_barrier_eV": 1.6, "hole_barrier_eV": 4.99, "work_of_separation_J_per_m2": 0.64, "shortest_distance_across_A": 2.52, "interface_dipole_eV": 3.39}, "standard_errors": {}, "definitions": {"electron_barrier_eV": "The substrate's conduction edge less the Fermi level.", "hole_barrier_eV": "The Fermi level less the substrate's valence edge.", "work_of_separation_J_per_m2": "The energy to part the interface into two relaxed slabs, with the film still strained.", "shortest_distance_across_A": "The shortest distance between an atom of the substrate and one of the film.", "interface_dipole_eV": "How far joining raises the film's levels against the substrate's, from where a common vacuum level puts them."}, "search": ["the learned potential PET-MAD, with D3's dispersion, relaxed 32 placings of 2 pairs of endings, and has a work of separation of 0.79 J/m² for this one", "CsCl ends, before relaxing and in one cell of its face, in CsCl, CsCl at 2.9 Å", "Ti₂GaN ends, before relaxing and in one cell of its face, in Ti, N at 1.2 Å, Ti at 2.3 Å"], "other_endings": ["in the same DFT with Ti₂GaN ending in Ga, Ti at 2.2 Å, which ranks 0.40 J/m² behind: electron barrier 3.52 eV, hole barrier 3.07 eV, dipole +0.83 eV and work of separation 0.26 J/m², with a bare work function of 4.23 eV for Ti₂GaN and Ga–Cl nearest across (its joined cell's furthest atom, of Cs, moved 0.12 Å)"], "bonding": "shortest distance across 2.52 Å (Ti–Cl, the film's atom first); contacts within 1.17 times their covalent radii and 0.7 Å of both atoms' shortest: Ti–Cl 5.9 per nm² at 2.52–2.70 Å, Ti–Cs 8.4 per nm² at 3.64–4.54 Å", "structure": {"cell_A": [[0.0, 5.788, 0.0], [-20.462, 0.0, 0.0], [0.0, 0.0, 46.08]], "symbols": "Cs Cl Cs Cl Cs Cl Cs Cl Cs Cl Cs Cl Cs Cl Cs Cl Cs Cl Cs Cl Cs Cl Cs Cl Cs Cl Cs Cl Cs Cl Cs Cl Cs Cl Cs Cl Cs Cl Cs Cl Cs Cl Cs Cl Cs Cl Cs Cl Cs Cl Cs Cl Cs Cl Cs Cl Cs Cl Cs Cl Cs Cl Cs Cl Cs Cl Cs Cl Cs Cl Ga Ti N Ti Ga Ti N Ti Ga Ti N Ti Ga Ti N Ti Ga Ti N Ti Ga Ti N Ti Ga Ti N Ti Ga Ti N Ti Ga Ti N Ti Ga Ti N Ti Ga Ti N Ti Ga Ti N Ti Ga Ti N Ti Ga Ti N Ti Ga Ti N Ti Ga Ti N Ti Ga Ti N Ti Ga Ti N Ti Ga Ti N Ti Ga Ti N Ti Ga Ti N Ti Ga Ti N Ti Ga Ti N Ti Ga Ti N Ti Ga Ti N Ti Ga Ti N Ti Ga Ti N Ti Ga Ti N Ti Ga Ti N Ti Ga Ti N Ti Ga Ti N Ti Ga Ti N Ti", "substrate_atoms": 70, "positions_from_the_learned_potential_A": [[-16.37, 5.79, 6.84], [-14.32, 2.89, 6.86], [-16.36, 2.9, 9.72], [-14.33, 0.0, 9.7], [-16.37, 0.0, 12.64], [-14.32, 2.89, 12.64], [-16.37, 2.89, 15.53], [-14.32, 0.0, 15.53], [-16.37, 0.0, 18.42], [-14.32, 2.89, 18.42], [-16.39, 2.87, 21.22], [-14.33, 5.78, 21.55], [-16.44, 5.67, 24.44], [-14.28, 3.06, 26.17], [-12.27, 5.79, 6.84], [-10.23, 2.89, 6.86], [-12.27, 2.9, 9.72], [-10.23, 0.0, 9.7], [-12.28, 0.0, 12.64], [-10.23, 2.89, 12.64], [-12.28, 2.89, 15.53], [-10.23, 0.0, 15.53], [-12.28, 0.0, 18.42], [-10.23, 2.89, 18.42], [-12.21, 2.91, 21.21], [-10.21, 0.01, 21.28], [-12.06, 0.04, 24.29], [-10.26, 2.92, 24.04], [-8.18, 5.79, 6.84], [-6.14, 2.89, 6.86], [-8.18, 2.9, 9.72], [-6.14, 0.0, 9.7], [-8.18, 0.0, 12.64], [-6.14, 2.89, 12.64], [-8.18, 2.89, 15.53], [-6.14, 0.0, 15.53], [-8.18, 0.0, 18.42], [-6.14, 2.89, 18.42], [-8.22, 2.92, 21.33], [-6.11, 0.03, 21.5], [-8.24, 0.04, 24.48], [-5.84, 3.01, 25.2], [-4.09, 5.79, 6.84], [-2.05, 2.89, 6.86], [-4.08, 2.9, 9.72], [-2.05, 0.0, 9.7], [-4.09, 0.0, 12.64], [-2.05, 2.89, 12.64], [-4.09, 2.89, 15.53], [-2.05, 0.0, 15.53], [-4.09, 0.0, 18.42], [-2.05, 2.89, 18.42], [-4.14, 2.93, 21.27], [-2.07, 0.01, 21.58], [-4.18, 0.12, 24.45], [-2.36, 3.07, 26.23], [-20.46, 5.79, 6.84], [-18.42, 2.89, 6.86], [-20.45, 2.9, 9.72], [-18.42, 0.0, 9.7], [0.0, 0.0, 12.64], [-18.42, 2.89, 12.64], [0.0, 2.89, 15.53], [-18.42, 0.0, 15.53], [0.0, 0.0, 18.42], [-18.42, 2.89, 18.42], [-20.4, 2.87, 21.25], [-18.42, 5.75, 21.3], [-20.27, 5.71, 24.42], [-18.38, 2.78, 23.97], [-15.17, 4.51, 39.24], [-16.03, 0.18, 37.06], [-16.89, 4.52, 35.89], [-15.19, 4.52, 34.71], [-16.05, 0.18, 32.55], [-15.2, 4.51, 30.41], [-16.9, 4.52, 29.26], [-16.05, 0.18, 28.08], [-12.62, 3.07, 39.24], [-13.48, 4.52, 37.06], [-14.34, 3.07, 35.89], [-12.64, 3.07, 34.71], [-13.49, 4.52, 32.55], [-12.63, 3.07, 30.39], [-14.34, 3.07, 29.24], [-13.5, 4.53, 28.04], [-15.17, 1.62, 39.24], [-16.03, 3.07, 37.06], [-16.89, 1.62, 35.89], [-15.19, 1.62, 34.71], [-16.05, 3.07, 32.55], [-15.19, 1.63, 30.41], [-16.89, 1.62, 29.26], [-16.04, 3.07, 28.05], [-12.62, 0.17, 39.24], [-13.48, 1.62, 37.06], [-14.34, 0.18, 35.89], [-12.64, 0.18, 34.71], [-13.49, 1.63, 32.55], [-12.63, 0.17, 30.4], [-14.34, 0.18, 29.27], [-13.49, 1.6, 28.04], [-10.06, 4.51, 39.24], [-10.92, 0.18, 37.06], [-11.78, 4.52, 35.89], [-10.08, 4.52, 34.71], [-10.93, 0.18, 32.55], [-10.08, 4.52, 30.41], [-11.77, 4.53, 29.23], [-10.93, 0.17, 28.0], [-7.5, 3.07, 39.24], [-8.36, 4.52, 37.06], [-9.22, 3.07, 35.89], [-7.52, 3.07, 34.71], [-8.37, 4.52, 32.55], [-7.51, 3.07, 30.38], [-9.23, 3.07, 29.25], [-8.38, 4.51, 28.04], [-10.06, 1.62, 39.24], [-10.92, 3.07, 37.06], [-11.78, 1.62, 35.89], [-10.08, 1.62, 34.71], [-10.93, 3.07, 32.55], [-10.08, 1.62, 30.41], [-11.77, 1.61, 29.23], [-10.91, 3.07, 28.08], [-7.5, 0.17, 39.24], [-8.36, 1.62, 37.06], [-9.22, 0.18, 35.89], [-7.52, 0.18, 34.71], [-8.37, 1.63, 32.55], [-7.52, 0.18, 30.4], [-9.23, 0.17, 29.25], [-8.39, 1.61, 28.04], [-4.94, 4.51, 39.24], [-5.8, 0.18, 37.06], [-6.66, 4.52, 35.89], [-4.96, 4.52, 34.71], [-5.81, 0.18, 32.55], [-4.97, 4.5, 30.37], [-6.67, 4.52, 29.22], [-5.82, 0.17, 28.04], [-2.39, 3.07, 39.24], [-3.25, 4.52, 37.06], [-4.1, 3.07, 35.89], [-2.4, 3.07, 34.71], [-3.26, 4.52, 32.55], [-2.41, 3.07, 30.39], [-4.12, 3.07, 29.18], [-3.24, 4.55, 28.07], [-4.94, 1.62, 39.24], [-5.8, 3.07, 37.06], [-6.66, 1.62, 35.89], [-4.96, 1.62, 34.71], [-5.81, 3.07, 32.55], [-4.97, 1.64, 30.37], [-6.67, 1.62, 29.22], [-5.84, 3.07, 27.9], [-2.39, 0.17, 39.24], [-3.25, 1.62, 37.06], [-4.1, 0.18, 35.89], [-2.4, 0.18, 34.71], [-3.26, 1.63, 32.55], [-2.4, 0.18, 30.41], [-4.11, 0.18, 29.26], [-3.24, 1.59, 28.06], [-20.29, 4.51, 39.24], [-0.69, 0.18, 37.06], [-1.55, 4.52, 35.89], [-20.31, 4.52, 34.71], [-0.7, 0.18, 32.55], [-20.3, 4.52, 30.41], [-1.53, 4.52, 29.24], [-0.67, 0.18, 28.06], [-17.73, 3.07, 39.24], [-18.59, 4.52, 37.06], [-19.45, 3.07, 35.89], [-17.75, 3.07, 34.71], [-18.6, 4.52, 32.55], [-17.75, 3.07, 30.4], [-19.44, 3.08, 29.24], [-18.59, 4.53, 28.02], [-20.29, 1.62, 39.24], [-0.69, 3.07, 37.06], [-1.55, 1.62, 35.89], [-20.31, 1.62, 34.71], [-0.7, 3.07, 32.55], [-20.3, 1.63, 30.4], [-1.54, 1.62, 29.24], [-0.65, 3.07, 28.06], [-17.73, 0.17, 39.24], [-18.59, 1.62, 37.06], [-19.45, 0.18, 35.89], [-17.75, 0.18, 34.71], [-18.6, 1.63, 32.55], [-17.75, 0.18, 30.41], [-19.44, 0.17, 29.26], [-18.59, 1.62, 28.04]], "relaxed_positions_A": [[-16.37, 5.79, 6.84], [-14.32, 2.89, 6.86], [-16.36, 2.9, 9.72], [-14.33, 0.0, 9.7], [-16.37, 0.0, 12.64], [-14.32, 2.89, 12.64], [-16.37, 2.89, 15.53], [-14.32, 0.0, 15.53], [-16.37, 0.0, 18.42], [-14.32, 2.89, 18.42], [-16.38, 2.9, 21.27], [-14.32, 5.79, 21.49], [-16.38, 5.79, 24.47], [-14.3, 3.05, 26.07], [-12.27, 5.79, 6.84], [-10.23, 2.89, 6.86], [-12.27, 2.9, 9.72], [-10.23, 0.0, 9.7], [-12.28, 0.0, 12.64], [-10.23, 2.89, 12.64], [-12.28, 2.89, 15.53], [-10.23, 0.0, 15.53], [-12.28, 0.0, 18.42], [-10.23, 2.89, 18.42], [-12.24, 2.9, 21.24], [-10.21, 0.01, 21.2], [-12.1, 0.03, 24.38], [-10.3, 2.92, 23.9], [-8.18, 5.79, 6.84], [-6.14, 2.89, 6.86], [-8.18, 2.9, 9.72], [-6.14, 0.0, 9.7], [-8.18, 0.0, 12.64], [-6.14, 2.89, 12.64], [-8.18, 2.89, 15.53], [-6.14, 0.0, 15.53], [-8.18, 0.0, 18.42], [-6.14, 2.89, 18.42], [-8.22, 2.91, 21.35], [-6.11, 0.02, 21.4], [-8.25, 0.0, 24.41], [-5.96, 2.99, 25.11], [-4.09, 5.79, 6.84], [-2.05, 2.89, 6.86], [-4.08, 2.9, 9.72], [-2.05, 0.0, 9.7], [-4.09, 0.0, 12.64], [-2.05, 2.89, 12.64], [-4.09, 2.89, 15.53], [-2.05, 0.0, 15.53], [-4.09, 0.0, 18.42], [-2.05, 2.89, 18.42], [-4.16, 2.92, 21.36], [-2.09, 0.01, 21.53], [-4.21, 0.1, 24.5], [-2.46, 3.06, 26.18], [-20.46, 5.79, 6.84], [-18.42, 2.89, 6.86], [-20.45, 2.9, 9.72], [-18.42, 0.0, 9.7], [0.0, 0.0, 12.64], [-18.42, 2.89, 12.64], [0.0, 2.89, 15.53], [-18.42, 0.0, 15.53], [0.0, 0.0, 18.42], [-18.42, 2.89, 18.42], [-20.4, 2.89, 21.27], [-18.42, 5.79, 21.21], [-20.3, 5.78, 24.43], [-18.39, 2.89, 23.89], [-15.18, 4.5, 39.24], [-16.04, 0.16, 37.05], [-16.9, 4.5, 35.88], [-15.2, 4.5, 34.7], [-16.05, 0.16, 32.55], [-15.18, 4.5, 30.37], [-16.88, 4.5, 29.21], [-16.05, 0.16, 28.09], [-12.62, 3.05, 39.24], [-13.48, 4.5, 37.05], [-14.34, 3.06, 35.88], [-12.64, 3.06, 34.7], [-13.49, 4.51, 32.55], [-12.64, 3.06, 30.35], [-14.34, 3.06, 29.18], [-13.49, 4.52, 28.01], [-15.18, 1.6, 39.24], [-16.04, 3.05, 37.05], [-16.9, 1.61, 35.88], [-15.2, 1.61, 34.7], [-16.05, 3.06, 32.55], [-15.18, 1.62, 30.37], [-16.88, 1.62, 29.2], [-16.03, 3.06, 28.0], [-12.62, 0.16, 39.24], [-13.48, 1.61, 37.05], [-14.34, 0.16, 35.88], [-12.64, 0.16, 34.7], [-13.49, 1.61, 32.55], [-12.64, 0.16, 30.36], [-14.33, 0.16, 29.2], [-13.49, 1.6, 28.0], [-10.06, 4.5, 39.24], [-10.92, 0.16, 37.05], [-11.78, 4.5, 35.88], [-10.08, 4.5, 34.7], [-10.93, 0.16, 32.55], [-10.08, 4.5, 30.37], [-11.78, 4.5, 29.19], [-10.92, 0.16, 28.07], [-7.51, 3.05, 39.24], [-8.37, 4.5, 37.05], [-9.23, 3.06, 35.88], [-7.53, 3.06, 34.7], [-8.38, 4.51, 32.55], [-7.51, 3.06, 30.34], [-9.23, 3.06, 29.2], [-8.37, 4.52, 28.06], [-10.06, 1.6, 39.24], [-10.92, 3.05, 37.05], [-11.78, 1.61, 35.88], [-10.08, 1.61, 34.7], [-10.93, 3.06, 32.55], [-10.08, 1.61, 30.37], [-11.78, 1.62, 29.18], [-10.9, 3.06, 28.02], [-7.51, 0.16, 39.24], [-8.37, 1.61, 37.05], [-9.23, 0.16, 35.88], [-7.53, 0.16, 34.7], [-8.38, 1.61, 32.55], [-7.51, 0.17, 30.36], [-9.22, 0.16, 29.21], [-8.37, 1.6, 28.05], [-4.95, 4.5, 39.24], [-5.81, 0.16, 37.05], [-6.67, 4.5, 35.88], [-4.97, 4.5, 34.7], [-5.82, 0.16, 32.55], [-4.96, 4.48, 30.33], [-6.65, 4.49, 29.17], [-5.8, 0.16, 28.07], [-2.39, 3.05, 39.24], [-3.25, 4.5, 37.05], [-4.11, 3.06, 35.88], [-2.41, 3.06, 34.7], [-3.26, 4.51, 32.55], [-2.4, 3.06, 30.35], [-4.12, 3.06, 29.12], [-3.25, 4.55, 28.04], [-4.95, 1.6, 39.24], [-5.81, 3.05, 37.05], [-6.67, 1.61, 35.88], [-4.97, 1.61, 34.7], [-5.82, 3.06, 32.55], [-4.96, 1.64, 30.33], [-6.66, 1.62, 29.16], [-5.84, 3.06, 27.81], [-2.39, 0.16, 39.24], [-3.25, 1.61, 37.05], [-4.11, 0.16, 35.88], [-2.41, 0.16, 34.7], [-3.26, 1.61, 32.55], [-2.4, 0.16, 30.37], [-4.11, 0.16, 29.22], [-3.25, 1.56, 28.04], [-20.3, 4.5, 39.24], [-0.69, 0.16, 37.05], [-1.55, 4.5, 35.88], [-20.31, 4.5, 34.7], [-0.7, 0.16, 32.55], [-20.31, 4.5, 30.37], [-1.54, 4.5, 29.17], [-0.66, 0.16, 28.07], [-17.74, 3.05, 39.24], [-18.6, 4.5, 37.05], [-19.46, 3.06, 35.88], [-17.76, 3.06, 34.7], [-18.61, 4.51, 32.55], [-17.75, 3.06, 30.36], [-19.43, 3.06, 29.19], [-18.58, 4.52, 28.05], [-20.3, 1.6, 39.24], [-0.69, 3.05, 37.05], [-1.55, 1.61, 35.88], [-20.31, 1.61, 34.7], [-0.7, 3.06, 32.55], [-20.31, 1.62, 30.37], [-1.54, 1.62, 29.17], [-0.65, 3.06, 28.02], [-17.74, 0.16, 39.24], [-18.6, 1.61, 37.05], [-19.46, 0.16, 35.88], [-17.76, 0.16, 34.7], [-18.61, 1.61, 32.55], [-17.75, 0.17, 30.38], [-19.44, 0.16, 29.21], [-18.59, 1.6, 28.04]], "largest_force_eV_per_A": 0.024}, "notes_on_the_results": {"warnings": ["The joined cell has rearranged, moving an atom of Cl in CsCl by 2.0 Å, and another search could end elsewhere."]}, "run_times": ["structure search with the learned potential PET-MAD and D3 (198 atoms): 306 s on 16 vCPUs (AMD EPYC).", "r²SCAN+rVV10 potentials and edges of a bulk crystal in our DFT code (2 atoms): 5 s on 16 vCPUs (AMD EPYC).", "HSE06 band edges of a bulk crystal in our DFT code (2 atoms): 5 s on 16 vCPUs (AMD EPYC).", "r²SCAN+rVV10 relaxation of a slab in our DFT code, 7 runs (70 to 198 atoms): 89 to 3,961 s each on 16 vCPUs (AMD EPYC, Intel Xeon).", "r²SCAN+rVV10 single point of a slab in our DFT code, 2 runs (198 atoms): 216 to 290 s each on 60 vCPUs (Intel Xeon).", "r²SCAN+rVV10 single point of a slab in our DFT code, 3 runs (70 to 128 atoms): 40 to 147 s each on 16 vCPUs (AMD EPYC)."]}